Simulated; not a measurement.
{"formula": "CsCmS2", "space_group": "R-3m", "property": "orbital make-up of the electronic states", "method": {"name": "r²SCAN+rVV10, with Löwdin's projections of the states", "program": "our DFT code", "known_error": "In our tests on 61 crystals, our DFT code and VASP agreed within 0.05 eV on a centre and 1 point on a share nine times in ten, but another choice of orbitals often changes a share by 10 to 60% of itself, and typically moves a centre by 0.1 eV, or by 0.3 for an early metal's d and 0.7 for a metal's p."}, "notes": ["Our DFT code projects the states on free atoms' orbitals, made orthogonal by Löwdin's method, and our own script averages over energy, so counts and shares are approximate.", "A shell's centre is the mean energy of the middle 80% of its filled states, over all its element's atoms, and its marks are the means around their 10% and 90% points. Its count includes its share of the bonds, so a formally empty shell has one too.", "Energies are from the valence-band top, and states are counted down to −12 eV, or −17 for Cs 5p, Cm 6d and S 3p. A shell may have gaps between its marks, so its centre is a mean and needn't be a level. Weight in a distant band can pull a mark far out, and the centre too.", "In reality the 5f states of Cm are much changed by spin–orbit coupling and by correlation, which are left out, so their figures are only a rough guide.", "The shares of the highest filled and the lowest empty state are means over any states that are degenerate with them. Those within 0.3 eV can differ, since a flatter band nearby can outweigh that state.", "The rest of the states lies in shells that aren't named, such as most elements' outer s, or in no orbital, as between the atoms. Most metals' empty p shells aren't projected on, so their neighbours' counts and shares take in part of that weight.", "The empty d shell of Cs isn't projected on, so the other atoms' shares take in part of that weight.", "The d shell of Cm is wide enough to take in part of the neighbours' states, so its weight in the filled states can be too high.", "These states are calculated without spin–orbit coupling, which would split Cs 5p.", "The remaining notes are on the crystal's structure and ground state.", "Nearly all the compounds of Cm from which the hull is built are copies of like elements' compounds, so a missing competing phase is likelier than usual.", "A non-collinear magnetic order, of which none was calculated, may be lower.", "The gap in r²SCAN+rVV10 is typically 20 to 30% too narrow, by our tests.", "With spin–orbit coupling a gap in r²SCAN+rVV10 is usually too narrow, so it needn't be nearer the real one than the gap without.", "r²SCAN+rVV10 can choose the wrong magnetic order, or give one to a crystal that really has none."], "values": {"filled_shells": {"Cs 5p": {"electrons_per_atom": 5.9, "centre_eV": -8.12, "lower_mark_eV": -8.7, "upper_mark_eV": -7.8}, "Cm 6d": {"electrons_per_atom": 1.8, "centre_eV": null, "lower_mark_eV": null, "upper_mark_eV": -1.1}, "Cm 5f": {"electrons_per_atom": 7.1, "centre_eV": -2.03, "lower_mark_eV": -2.4, "upper_mark_eV": -1.1}, "S 3p": {"electrons_per_atom": 4.8, "centre_eV": -1.55, "lower_mark_eV": -2.7, "upper_mark_eV": -0.5}}, "shares_within_0.3_eV_of_the_valence_band_top_percent": {"S 3p": 76, "Cm 5f": 19, "Cm 6d": 2, "the rest": 4}, "shares_within_0.3_eV_of_the_conduction_band_bottom_percent": {"Cm 6d": 56, "Cm 5f": 6, "S 3p": 5, "the rest": 33}, "shares_of_the_highest_filled_state_percent": {"S 3p": 78, "Cm 5f": 20, "the rest": 2}, "shares_of_the_lowest_empty_state_percent": {"Cm 6d": 60, "S 3p": 5, "the rest": 35}}, "structure": {"cell": {"a": 4.146, "c": 24.111}, "sites": [["Cs", "3a", 0, 0, 0], ["Cm", "3b", 0, 0, 0.5], ["S", "6c", 0, 0, 0.2286]], "relaxed_in": "r²SCAN+rVV10", "starting_structure": "a guess, made by putting other elements into another crystal's structure, with its cell estimated from like compounds, by learned potentials and a fit to DFT's volumes"}, "ground_state": {"method": "r²SCAN+rVV10", "program": "our DFT code", "energy_above_hull_meV_per_atom": 0, "magnetic_order": "antiferromagnetic"}, "notes_on_the_results": {"notes": ["Part of Cm 6d lies far down, among the s bands, which pull its lower mark down to −11.4 eV, and can pull its centre too, which comes out at −3.32 eV, so neither is given as a value.", "The highest energy at which Cs 5p holds most of the states is −7.69 eV, and the next band begins 4.40 eV above that."]}, "run_times": {"this_property": ["Our DFT code, r²SCAN+rVV10 single point with density of states (8 atoms, 144 k-points, 1,568-point k-mesh for the density of states, spin-polarised): 97 s on 16 vCPUs (Intel Xeon)."]}}